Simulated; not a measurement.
{"series": "Single impacts of an atom at 25 eV on a monolayer of MoS₂, along the normal, aimed at point 1 of an evenly scattered sequence", "what_changes": "the projectile", "about": "These values are gathered from the members' own records, and the series may have further members that aren't given here. A pair of members is compared in the methods that have both. The methods disagree on it if two put it in opposite orders, each by more than any stated margin, and it's otherwise too close to tell if one is within that margin. Signs are counted likewise. A percentage is null where the mean size is within the margin. Agreement between methods doesn't show that they're right.", "quantities": [{"quantity": "the share of its energy that the projectile takes away, in %", "methods_and_checks": ["Each value is from one trajectory of a neutral atom into a slab at rest, by Born–Oppenheimer dynamics in VASP in the functional that is named. It hasn't been checked against measurements. The periodic cells are small, which can change what leaves and the damage. Such cells were tested against much larger ones with Ar, on a learned potential. Where either cell lost an atom off its top, both lost as many in about 70%. The counts of broken bonds differed by 28% of their mean. Bonds are judged by distance."], "members": [{"member": "H", "note": "In r²SCAN: The H goes right through the slab, and keeps 24.94 eV (99.7% of its energy). Nothing else leaves within 76 fs. No bond is left broken or new. Its own record lists a doubt.", "r²SCAN": 99.7, "PBEsol": 100.0, "RPBE": 99.7}, {"member": "He", "note": "In r²SCAN: The He goes right through the slab, and keeps 24.12 eV (96.5% of its energy). Nothing else leaves within 91 fs. No bond is left broken or new.", "r²SCAN": 96.5}, {"member": "C", "note": "In r²SCAN: The C goes right through the slab, and keeps 21.32 eV (85.3% of its energy). Nothing else leaves within 115 fs. No bond is left broken or new. Its own record lists a doubt.", "r²SCAN": 85.3}, {"member": "N", "note": "In r²SCAN: The N goes right through the slab, and keeps 20.46 eV (81.8% of its energy). Nothing else leaves within 123 fs. No bond is left broken or new. Its own record lists a doubt.", "r²SCAN": 81.8, "PBEsol": 82.2, "RPBE": 77.9}, {"member": "O", "note": "In r²SCAN: The O goes right through the slab, and keeps 18.08 eV (72.3% of its energy). Nothing else leaves within 203 fs. No bond is left broken or new. Its own record lists a doubt.", "r²SCAN": 72.3}, {"member": "F", "note": "In r²SCAN: The F goes right through the slab, and keeps 14.40 eV (57.6% of its energy). Nothing else leaves within 290 fs. No bond is left broken or new.", "r²SCAN": 57.6}, {"member": "Ne", "note": "In r²SCAN: The Ne goes right through the slab, and keeps 2.87 eV (11.5% of its energy). Nothing else leaves within 433 fs. No bond is left broken or new.", "r²SCAN": 11.5, "PBEsol": 12.7, "RPBE": 15.2}, {"member": "Cl", "note": "In r²SCAN: The Cl stays, and once relaxed lies 2.4 Å above the host's top, bonded to 1 S (2.45 Å). Nothing leaves within 700 fs. Once relaxed, the slab's remaining atoms are within 0.1 Å of their places, and no bond between them is broken or new. Its own record lists a doubt.", "r²SCAN": 0.0}, {"member": "Ar", "note": "In r²SCAN: The Ar is reflected, and keeps 7.10 eV (28.4% of its energy). Nothing else leaves within 687 fs. No bond is left broken or new.", "r²SCAN": 28.4}, {"member": "Br", "note": "In r²SCAN: The Br stays, and once relaxed lies 2.5 Å above the host's top, bonded to 1 S (2.61 Å). Nothing leaves within 664 fs. Once relaxed, the slab's remaining atoms are within 0.1 Å of their places, and no bond between them is broken or new. Its own record lists a doubt.", "r²SCAN": 0.0}, {"member": "Kr", "note": "In r²SCAN: The Kr is reflected, and keeps 8.39 eV (33.5% of its energy). Nothing else leaves within 404 fs. No bond is left broken or new.", "r²SCAN": 33.5}, {"member": "Xe", "note": "In r²SCAN: The Xe is reflected, and keeps 7.40 eV (29.6% of its energy). Nothing else leaves within 325 fs. No bond is left broken or new.", "r²SCAN": 29.6}], "agreement": {"margin": 1.0, "all methods": {"on_each_member's_sign": {"agree": 3, "disagree": 0}, "on_each_pair's_order": {"agree": 3, "disagree": 0}}, "PBEsol against r²SCAN": {"on_each_member's_sign": {"agree": 3, "disagree": 0}, "on_each_pair's_order": {"agree": 3, "disagree": 0}, "mean_difference": 0.633, "mean_absolute_difference_as_percent_of_the_mean_size": 1.0, "mean_absolute_difference_in_changes_between_members_as_percent_of_their_mean_size": 1.0}, "RPBE against r²SCAN": {"on_each_member's_sign": {"agree": 3, "disagree": 0}, "on_each_pair's_order": {"agree": 3, "disagree": 0}, "mean_difference": -0.0667, "mean_absolute_difference_as_percent_of_the_mean_size": 3.9, "mean_absolute_difference_in_changes_between_members_as_percent_of_their_mean_size": 8.6}}}, {"quantity": "the projectile's greatest depth beneath the host's highest atom, in Å", "methods_and_checks": ["Each value is from one trajectory of a neutral atom into a slab at rest, by Born–Oppenheimer dynamics in VASP in the functional that is named. It hasn't been checked against measurements."], "members": [{"member": "H", "note": "It goes right through the slab. Its own record lists a doubt."}, {"member": "He", "note": "It goes right through the slab."}, {"member": "C", "note": "It goes right through the slab. Its own record lists a doubt."}, {"member": "N", "note": "It goes right through the slab. Its own record lists a doubt."}, {"member": "O", "note": "It goes right through the slab. Its own record lists a doubt."}, {"member": "F", "note": "It goes right through the slab."}, {"member": "Ne", "note": "It goes right through the slab."}, {"member": "Cl", "note": "Its own record lists a doubt.", "r²SCAN": 1.39}, {"member": "Ar", "r²SCAN": 0.4}, {"member": "Br", "note": "Its own record lists a doubt.", "r²SCAN": 1.33}, {"member": "Kr", "r²SCAN": 0.19}, {"member": "Xe", "r²SCAN": -0.1}]}, {"quantity": "the greatest kinetic energy of any of the slab's atoms, in eV", "methods_and_checks": ["Each value is from one trajectory of a neutral atom into a slab at rest, by Born–Oppenheimer dynamics in VASP in the functional that is named. It hasn't been checked against measurements."], "members": [{"member": "H", "note": "Its own record lists a doubt.", "r²SCAN": 0.01, "PBEsol": 0.01, "RPBE": 0.01}, {"member": "He", "r²SCAN": 0.26}, {"member": "C", "note": "Its own record lists a doubt.", "r²SCAN": 0.94}, {"member": "N", "note": "Its own record lists a doubt.", "r²SCAN": 1.15, "PBEsol": 1.57, "RPBE": 2.02}, {"member": "O", "note": "Its own record lists a doubt.", "r²SCAN": 1.76}, {"member": "F", "r²SCAN": 1.78}, {"member": "Ne", "r²SCAN": 2.34, "PBEsol": 2.29, "RPBE": 2.37}, {"member": "Cl", "note": "Its own record lists a doubt.", "r²SCAN": 4.36}, {"member": "Ar", "r²SCAN": 3.29}, {"member": "Br", "note": "Its own record lists a doubt.", "r²SCAN": 4.02}, {"member": "Kr", "r²SCAN": 3.11}, {"member": "Xe", "r²SCAN": 2.81}], "agreement": {"margin": 0.2, "all methods": {"on_each_member's_sign": {"agree": 2, "disagree": 0, "too_close_to_tell": 1}, "on_each_pair's_order": {"agree": 3, "disagree": 0}}, "PBEsol against r²SCAN": {"on_each_member's_sign": {"agree": 2, "disagree": 0, "too_close_to_tell": 1}, "on_each_pair's_order": {"agree": 3, "disagree": 0}, "mean_difference": 0.123, "mean_absolute_difference_as_percent_of_the_mean_size": 13.4, "mean_absolute_difference_in_changes_between_members_as_percent_of_their_mean_size": 20.2}, "RPBE against r²SCAN": {"on_each_member's_sign": {"agree": 2, "disagree": 0, "too_close_to_tell": 1}, "on_each_pair's_order": {"agree": 3, "disagree": 0}, "mean_difference": 0.3, "mean_absolute_difference_as_percent_of_the_mean_size": 25.7, "mean_absolute_difference_in_changes_between_members_as_percent_of_their_mean_size": 37.3}}}, {"quantity": "the potential energy at the step with the greatest force on the projectile, in eV", "methods_and_checks": ["Single points in VASP on structures from one r²SCAN trajectory for each member, counted from the slab at rest and the projectile far away. All the methods share those structures, and what an impact leaves is partly chance, so their agreement doesn't make a jump between members a trend. No such energy has been checked against a measurement."], "members": [{"member": "H", "note": "Its own record lists a doubt.", "r²SCAN": 0.53, "r²SCAN+rVV10": 0.49, "PBEsol": 0.33, "RPBE": 0.78}, {"member": "He", "r²SCAN": 5.01, "r²SCAN+rVV10": 4.96, "PBEsol": 4.59, "RPBE": 5.15}, {"member": "C", "note": "Its own record lists a doubt.", "r²SCAN": 1.86, "r²SCAN+rVV10": 1.73, "PBEsol": 0.64, "RPBE": 2.1}, {"member": "N", "note": "Its own record lists a doubt.", "r²SCAN": 3.58, "r²SCAN+rVV10": 3.43, "PBEsol": 2.29, "RPBE": 3.76}, {"member": "O", "note": "Its own record lists a doubt.", "r²SCAN": 4.13, "r²SCAN+rVV10": 3.99, "PBEsol": 3.0, "RPBE": 4.62}, {"member": "F", "r²SCAN": 5.25, "r²SCAN+rVV10": 5.12, "PBEsol": 4.43, "RPBE": 5.92}, {"member": "Ne", "r²SCAN": 7.52, "r²SCAN+rVV10": 7.41, "PBEsol": 7.04, "RPBE": 7.94}, {"member": "Cl", "note": "Its own record lists a doubt.", "r²SCAN": 9.84, "r²SCAN+rVV10": 9.65, "PBEsol": 8.73, "RPBE": 10.25}, {"member": "Ar", "r²SCAN": 10.26, "r²SCAN+rVV10": 10.07, "PBEsol": 9.29, "RPBE": 10.64, "HSE06": 10.15}, {"member": "Br", "note": "Its own record lists a doubt.", "r²SCAN": 9.29, "r²SCAN+rVV10": 9.07, "PBEsol": 8.18, "RPBE": 9.8}, {"member": "Kr", "r²SCAN": 9.88, "r²SCAN+rVV10": 9.67, "PBEsol": 8.84, "RPBE": 10.29, "HSE06": 9.67}, {"member": "Xe", "r²SCAN": 10.13, "r²SCAN+rVV10": 9.84, "PBEsol": 8.91, "RPBE": 10.48}], "agreement": {"margin": 0.2, "all methods": {"on_each_member's_sign": {"agree": 12, "disagree": 0}, "on_each_pair's_order": {"agree": 61, "disagree": 0, "too_close_to_tell": 5}}, "r²SCAN+rVV10 against r²SCAN": {"on_each_member's_sign": {"agree": 12, "disagree": 0}, "on_each_pair's_order": {"agree": 61, "disagree": 0, "too_close_to_tell": 5}, "mean_difference": -0.154, "mean_absolute_difference_as_percent_of_the_mean_size": 2.4, "mean_absolute_difference_in_changes_between_members_as_percent_of_their_mean_size": 2.0}, "PBEsol against r²SCAN": {"on_each_member's_sign": {"agree": 12, "disagree": 0}, "on_each_pair's_order": {"agree": 61, "disagree": 0, "too_close_to_tell": 5}, "mean_difference": -0.918, "mean_absolute_difference_as_percent_of_the_mean_size": 14.2, "mean_absolute_difference_in_changes_between_members_as_percent_of_their_mean_size": 9.8}, "RPBE against r²SCAN": {"on_each_member's_sign": {"agree": 12, "disagree": 0}, "on_each_pair's_order": {"agree": 63, "disagree": 0, "too_close_to_tell": 3}, "mean_difference": 0.371, "mean_absolute_difference_as_percent_of_the_mean_size": 5.8, "mean_absolute_difference_in_changes_between_members_as_percent_of_their_mean_size": 4.3}, "HSE06 against r²SCAN": {"on_each_member's_sign": {"agree": 2, "disagree": 0}, "on_each_pair's_order": {"agree": 1, "disagree": 0}, "mean_difference": -0.16, "mean_absolute_difference_as_percent_of_the_mean_size": 1.6, "mean_absolute_difference_in_changes_between_members_as_percent_of_their_mean_size": 26.3}}}, {"quantity": "the lasting energy of the relaxed slab and of all that left it, in eV", "methods_and_checks": ["Single points in VASP on structures from one r²SCAN trajectory for each member, counted from the slab at rest and the projectile far away. All the methods share those structures, and what an impact leaves is partly chance, so their agreement doesn't make a jump between members a trend. No such energy has been checked against a measurement. The periodic cells are small, which can change what leaves and the damage. Such cells were tested against much larger ones with Ar, on a learned potential. Where either cell lost an atom off its top, both lost as many in about 70%. The counts of broken bonds differed by 28% of their mean. Bonds are judged by distance."], "members": [{"member": "H", "note": "No bond is left broken or new. Its own record lists a doubt."}, {"member": "He", "note": "No bond is left broken or new."}, {"member": "C", "note": "No bond is left broken or new. Its own record lists a doubt."}, {"member": "N", "note": "No bond is left broken or new. Its own record lists a doubt."}, {"member": "O", "note": "No bond is left broken or new. Its own record lists a doubt."}, {"member": "F", "note": "No bond is left broken or new."}, {"member": "Ne", "note": "No bond is left broken or new."}, {"member": "Cl", "note": "One k-point couples the damage to its periodic images, so each method's value includes +0.00 eV, by which a shifted 2×2 mesh changes r²SCAN's on the same structures. Its own record lists a doubt.", "r²SCAN": -0.7, "r²SCAN+rVV10": -0.83, "PBEsol": -1.02, "RPBE": -0.57}, {"member": "Ar", "note": "No bond is left broken or new."}, {"member": "Br", "note": "One k-point couples the damage to its periodic images, so each method's value includes +0.00 eV, by which a shifted 2×2 mesh changes r²SCAN's on the same structures. Its own record lists a doubt.", "r²SCAN": -0.57, "r²SCAN+rVV10": -0.71, "PBEsol": -0.82, "RPBE": -0.38}, {"member": "Kr", "note": "No bond is left broken or new."}, {"member": "Xe", "note": "No bond is left broken or new."}], "agreement": {"margin": 0.3, "all methods": {"on_each_member's_sign": {"agree": 2, "disagree": 0}, "on_each_pair's_order": {"agree": 0, "disagree": 0, "too_close_to_tell": 1}}, "r²SCAN+rVV10 against r²SCAN": {"on_each_member's_sign": {"agree": 2, "disagree": 0}, "on_each_pair's_order": {"agree": 0, "disagree": 0, "too_close_to_tell": 1}, "mean_difference": -0.135, "mean_absolute_difference_as_percent_of_the_mean_size": 21.3, "mean_absolute_difference_in_changes_between_members_as_percent_of_their_mean_size": null}, "PBEsol against r²SCAN": {"on_each_member's_sign": {"agree": 2, "disagree": 0}, "on_each_pair's_order": {"agree": 0, "disagree": 0, "too_close_to_tell": 1}, "mean_difference": -0.285, "mean_absolute_difference_as_percent_of_the_mean_size": 44.9, "mean_absolute_difference_in_changes_between_members_as_percent_of_their_mean_size": null}, "RPBE against r²SCAN": {"on_each_member's_sign": {"agree": 2, "disagree": 0}, "on_each_pair's_order": {"agree": 0, "disagree": 0, "too_close_to_tell": 1}, "mean_difference": 0.16, "mean_absolute_difference_as_percent_of_the_mean_size": 25.2, "mean_absolute_difference_in_changes_between_members_as_percent_of_their_mean_size": null}}}]}